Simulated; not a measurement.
{"material": "Fm-3m SrS(100) on Fm-3m SrO(100)", "family": "junctions of semiconductors and insulators", "design": {"substrate": "SrO", "film": "SrS", "fit": 1}, "method": "One abrupt interface between two stoichiometric slabs in vacuum, at 0 K, with the film strained to the substrate. Indices are on the axes of each space group's standard setting. Each crystal was relaxed beforehand in r²SCAN+rVV10 in VASP. The learned potential PET-MAD ranked its faces and endings, and with D3 chose the arrangement, and but for magnetic metals and some other magnets set the film's thinning and inner displacements and each slab's far face, which DFT holds as they are. r²SCAN+rVV10 in our DFT code (PAW, 480 eV, dipole correction) relaxed up to 6 Å on each side of the interface, and the same atoms of each slab alone, for up to three pairs of endings. The values are those of the pair with the highest work of separation less the cost of its two cuts, which is the potential's less what the bare slabs gain in DFT. Band edges are those of the unstrained bulk crystals in HSE06, plus any spin–orbit shift from r²SCAN in VASP, lined up by the atoms' potentials in each slab's middle, and followed to the interface along any field there.", "check_against_measurements": {"summary": "The valence offsets were compared with published measurements on 103 pairs, whatever face was measured, and the conduction offsets on 40, many of them derived from measured gaps. They were 0.91 and 0.93 eV off (root mean square). Half of the valence offsets were within 0.38 eV, but 19 missed by over 1 eV, and the worst by 3.9 eV. Sorted afterwards, those with a face that is said to be made neutral by a partly filled plane, or with a warning of a field, did no better than predicting no change, and those with a gap of over 6 eV were about 1.2 eV off. The work and the dipole are unchecked. About a fifth of the library was added after this comparison: most of its magnets, ordered alloys and semimetals, every crystal of over 24 atoms, and those with Pr, Nd or a noble gas.", "properties": {"valence offset": {"bar": "missed, with a mean error in a change of 0.92 eV, against a bar of 0.35 and 1.76 for predicting no change", "least_change_taken_as_resolved": "0.95 eV"}, "conduction offset": {"bar": "missed, with a mean error in a change of 0.70 eV, against a bar of 0.35 and 1.42 for predicting no change", "least_change_taken_as_resolved": "0.95 eV"}}}, "known_limit": "Our DFT code often warns that a k-mesh, which is shifted off Γ, lacks the crystal's symmetry. For 107 bulk crystals with that warning, the HSE06 gaps were within 0.1 eV of VASP's. Its effect on the slabs is untested.", "warnings": ["Nothing tests how far the two crystals would react in time, or whether this interface could be grown. Other faces, endings or oxygen contents can give very different values."], "substrate": {"formula": "SrO", "space_group": "Fm-3m", "lattice_lengths_A": [5.149, 5.149, 5.149], "face": "(100)", "cells_in_the_ending": 1, "outer_planes_before_relaxing": "SrO, SrO at 2.6 Å", "on_the_relaxed_bare_face": "each element's outermost atom lies at a depth of 0.0 Å for Sr and 0.1 Å for O", "hse06_gap_eV": 4.77, "r2scan_rvv10_gap_without_spin_orbit_coupling_eV": 3.75, "spin_orbit_coupling_included": true, "bare_ionisation_energy_eV": 4.81, "bare_electron_affinity_eV": 0.04}, "film": {"formula": "SrS", "space_group": "Fm-3m", "lattice_lengths_A": [6.025, 6.025, 6.025], "face": "(100)", "cells_in_the_ending": 1, "outer_planes_before_relaxing": "SrS, SrS at 3.0 Å", "on_the_relaxed_bare_face": "each element's outermost atom lies at a depth of 0.0 Å for S and 0.0 Å for Sr", "note": "The lattice lengths are the unstrained crystal's, and the bare levels the strained film's.", "hse06_gap_eV": 3.42, "r2scan_rvv10_gap_without_spin_orbit_coupling_eV": 2.86, "spin_orbit_coupling_included": true, "bare_ionisation_energy_eV": 4.87, "bare_electron_affinity_eV": 1.45}, "fit": "4 cells of SrS(100) on 5 of SrO(100), with [01-1] along [01-3], in 66.3 Å² and 118 atoms; the film is strained by −4.5% and −4.5% in the plane and +1.4% along its normal", "values": {"valence_offset_eV": 0.2, "conduction_offset_eV": -1.15, "work_of_separation_J_per_m2": 0.42, "shortest_distance_across_A": 2.55, "interface_dipole_eV": 0.26, "alignment": "straddling (type I), with the lower conduction edge in SrS and the higher valence edge in SrS"}, "standard_errors": {}, "definitions": {"valence_offset_eV": "The film's valence edge less the substrate's.", "conduction_offset_eV": "The film's conduction edge less the substrate's.", "work_of_separation_J_per_m2": "The energy to part the interface into two relaxed slabs, with the film still strained.", "shortest_distance_across_A": "The shortest distance between an atom of the substrate and one of the film.", "interface_dipole_eV": "How far joining raises the film's levels against the substrate's, from where a common vacuum level puts them."}, "search": ["the learned potential PET-MAD, with D3's dispersion, relaxed 32 placings, and has a work of separation of 0.45 J/m² for this one", "SrO ends, before relaxing and in one cell of its face, in SrO, SrO at 2.6 Å", "SrS ends, before relaxing and in one cell of its face, in SrS, SrS at 3.0 Å"], "other_endings": [], "bonding": "shortest distance across 2.55 Å (Sr–O, the film's atom first); contacts within 1.17 times their covalent radii and 0.7 Å of both atoms' shortest: Sr–O 1.5 per nm² at 2.55 Å, S–Sr 6.0 per nm² at 3.42–3.43 Å, Sr–Sr 7.5 per nm² at 3.60–3.85 Å", "structure": {"cell_A": [[3.641, 7.282, 0.0], [-7.282, 3.641, 0.0], [0.0, 0.0, 48.0]], "symbols": "Sr O Sr O Sr O Sr O Sr O Sr O Sr O Sr O Sr O Sr O Sr O Sr O Sr O Sr O Sr O Sr O Sr O Sr O Sr O Sr O Sr O Sr O Sr O Sr O Sr O Sr O Sr O Sr O Sr O Sr O Sr O Sr O Sr O Sr O Sr O Sr S Sr S Sr S Sr S Sr S Sr S Sr S Sr S Sr S Sr S Sr S Sr S Sr S Sr S Sr S Sr S Sr S Sr S Sr S Sr S Sr S Sr S Sr S Sr S", "substrate_atoms": 70, "positions_from_the_learned_potential_A": [[-3.64, 3.64, 7.02], [-1.82, 5.46, 7.09], [-1.82, 5.46, 9.57], [-3.64, 3.64, 9.57], [-3.64, 3.64, 12.15], [-1.82, 5.46, 12.15], [-1.82, 5.46, 14.72], [-3.64, 3.64, 14.72], [-3.64, 3.64, 17.3], [-1.82, 5.46, 17.3], [-1.79, 5.45, 19.87], [-3.6, 3.63, 19.9], [-3.61, 3.72, 22.48], [-1.77, 5.5, 22.3], [-3.64, 7.28, 7.02], [-1.82, 9.1, 7.09], [-1.82, 9.1, 9.57], [-3.64, 7.28, 9.57], [-3.64, 7.28, 12.15], [-1.82, 9.1, 12.15], [-1.82, 9.1, 14.72], [-3.64, 7.28, 14.72], [-3.64, 7.28, 17.3], [-1.82, 9.1, 17.3], [-1.81, 9.12, 19.87], [-3.64, 7.28, 19.87], [-3.64, 7.27, 22.33], [-1.85, 9.15, 22.31], [3.64, 7.28, 7.02], [-5.46, 5.46, 7.09], [-5.46, 5.46, 9.57], [-0.0, 0.0, 9.57], [0.0, 0.0, 12.15], [-5.46, 5.46, 12.15], [-5.46, 5.46, 14.72], [0.0, 0.0, 14.72], [0.0, 0.0, 17.3], [-5.46, 5.46, 17.3], [-5.47, 5.44, 19.87], [3.6, 7.3, 19.89], [-3.67, 10.84, 22.48], [-5.42, 5.41, 22.31], [-0.0, 3.64, 7.02], [1.82, 5.46, 7.09], [1.82, 5.46, 9.57], [-0.0, 3.64, 9.57], [-0.0, 3.64, 12.15], [1.82, 5.46, 12.15], [1.82, 5.46, 14.72], [-0.0, 3.64, 14.72], [-0.0, 3.64, 17.3], [1.82, 5.46, 17.3], [1.8, 5.47, 19.87], [-0.01, 3.6, 19.89], [0.08, 3.61, 22.48], [1.78, 5.43, 22.31], [-0.0, 7.28, 7.02], [-1.82, 1.82, 7.09], [-1.82, 1.82, 9.57], [-0.0, 7.28, 9.57], [-0.0, 7.28, 12.15], [-1.82, 1.82, 12.15], [-1.82, 1.82, 14.72], [-0.0, 7.28, 14.72], [-0.0, 7.28, 17.3], [-1.82, 1.82, 17.3], [-1.82, 1.82, 19.9], [0.02, 7.32, 19.89], [-0.07, 7.31, 22.48], [-1.81, 1.82, 22.77], [-0.88, 8.2, 40.94], [-5.43, 3.65, 40.98], [-3.62, 7.29, 37.95], [-0.88, 8.2, 37.93], [-0.89, 8.19, 34.89], [-3.62, 7.28, 34.89], [-3.62, 7.28, 31.83], [-0.89, 8.19, 31.83], [-0.86, 8.2, 28.78], [-3.62, 7.29, 28.82], [-3.62, 7.29, 25.95], [-0.88, 8.16, 25.68], [-2.7, 4.56, 40.94], [-3.61, 7.29, 40.98], [-5.44, 3.65, 37.95], [-2.71, 4.56, 37.93], [-2.71, 4.55, 34.89], [-5.44, 3.64, 34.89], [-5.44, 3.64, 31.83], [-2.71, 4.55, 31.83], [-2.7, 4.52, 28.77], [-5.44, 3.65, 28.79], [-5.44, 3.65, 25.86], [-2.74, 4.55, 25.68], [2.76, 6.38, 40.94], [-1.79, 1.83, 40.98], [0.03, 5.47, 37.95], [2.76, 6.38, 37.93], [2.75, 6.37, 34.89], [0.02, 5.46, 34.89], [0.02, 5.46, 31.83], [2.75, 6.37, 31.83], [2.75, 6.41, 28.78], [0.02, 5.47, 28.79], [0.02, 5.47, 25.86], [2.79, 6.38, 25.68], [0.94, 2.74, 40.94], [0.03, 5.47, 40.98], [-1.8, 1.83, 37.95], [0.94, 2.74, 37.93], [0.93, 2.73, 34.89], [-1.8, 1.82, 34.89], [-1.8, 1.82, 31.83], [0.93, 2.73, 31.83], [0.9, 2.73, 28.77], [-1.8, 1.82, 28.75], [-1.8, 1.82, 25.33], [0.93, 2.77, 25.68]], "relaxed_positions_A": [[-3.64, 3.64, 7.02], [-1.82, 5.46, 7.09], [-1.82, 5.46, 9.57], [-3.64, 3.64, 9.57], [-3.64, 3.64, 12.15], [-1.82, 5.46, 12.15], [-1.82, 5.46, 14.72], [-3.64, 3.64, 14.72], [-3.64, 3.64, 17.3], [-1.82, 5.46, 17.3], [-1.79, 5.46, 19.86], [-3.6, 3.63, 19.89], [-3.6, 3.72, 22.46], [-1.77, 5.5, 22.3], [-3.64, 7.28, 7.02], [-1.82, 9.1, 7.09], [-1.82, 9.1, 9.57], [-3.64, 7.28, 9.57], [-3.64, 7.28, 12.15], [-1.82, 9.1, 12.15], [-1.82, 9.1, 14.72], [-3.64, 7.28, 14.72], [-3.64, 7.28, 17.3], [-1.82, 9.1, 17.3], [-1.81, 9.13, 19.86], [-3.64, 7.28, 19.88], [-3.64, 7.28, 22.33], [-1.86, 9.15, 22.3], [3.64, 7.28, 7.02], [-5.46, 5.46, 7.09], [-5.46, 5.46, 9.57], [-0.0, 0.0, 9.57], [0.0, 0.0, 12.15], [-5.46, 5.46, 12.15], [-5.46, 5.46, 14.72], [0.0, 0.0, 14.72], [0.0, 0.0, 17.3], [-5.46, 5.46, 17.3], [-5.47, 5.44, 19.86], [3.6, 7.29, 19.89], [-3.67, 10.84, 22.47], [-5.42, 5.41, 22.3], [-0.0, 3.64, 7.02], [1.82, 5.46, 7.09], [1.82, 5.46, 9.57], [-0.0, 3.64, 9.57], [0.0, 3.64, 12.15], [1.82, 5.46, 12.15], [1.82, 5.46, 14.72], [0.0, 3.64, 14.72], [0.0, 3.64, 17.3], [1.82, 5.46, 17.3], [1.8, 5.47, 19.86], [-0.01, 3.6, 19.89], [0.08, 3.61, 22.46], [1.77, 5.43, 22.3], [-0.0, 7.28, 7.02], [-1.82, 1.82, 7.09], [-1.82, 1.82, 9.57], [-0.0, 7.28, 9.57], [0.0, 7.28, 12.15], [-1.82, 1.82, 12.15], [-1.82, 1.82, 14.72], [0.0, 7.28, 14.72], [0.0, 7.28, 17.3], [-1.82, 1.82, 17.3], [-1.82, 1.82, 19.89], [0.01, 7.32, 19.89], [-0.08, 7.32, 22.47], [-1.82, 1.82, 22.76], [-0.89, 8.2, 40.93], [-5.44, 3.65, 40.97], [-3.62, 7.29, 37.94], [-0.89, 8.2, 37.92], [-0.89, 8.2, 34.88], [-3.62, 7.29, 34.88], [-3.62, 7.29, 31.82], [-0.89, 8.2, 31.82], [-0.86, 8.2, 28.77], [-3.62, 7.29, 28.81], [-3.62, 7.29, 25.93], [-0.88, 8.16, 25.68], [-2.71, 4.56, 40.93], [-3.62, 7.29, 40.97], [-5.44, 3.65, 37.94], [-2.71, 4.56, 37.92], [-2.71, 4.56, 34.88], [-5.44, 3.64, 34.88], [-5.44, 3.64, 31.82], [-2.71, 4.56, 31.82], [-2.7, 4.53, 28.77], [-5.44, 3.64, 28.78], [-5.44, 3.65, 25.83], [-2.74, 4.55, 25.68], [2.76, 6.38, 40.93], [-1.8, 1.83, 40.97], [0.02, 5.47, 37.94], [2.75, 6.38, 37.92], [2.75, 6.38, 34.88], [0.02, 5.47, 34.88], [0.02, 5.47, 31.82], [2.75, 6.38, 31.82], [2.74, 6.41, 28.77], [0.02, 5.47, 28.78], [0.02, 5.47, 25.83], [2.78, 6.38, 25.68], [0.94, 2.74, 40.93], [0.02, 5.47, 40.97], [-1.8, 1.83, 37.94], [0.93, 2.74, 37.92], [0.93, 2.73, 34.88], [-1.8, 1.82, 34.88], [-1.8, 1.82, 31.82], [0.93, 2.73, 31.82], [0.9, 2.73, 28.77], [-1.8, 1.82, 28.77], [-1.8, 1.82, 25.32], [0.92, 2.77, 25.68]], "largest_force_eV_per_A": 0.057}, "notes_on_the_results": {"warnings": ["In the slab of SrS, the elements' potentials have shifted from the bulk's by amounts that differ by 0.34 eV, and their mean places its edges."]}, "run_times": ["structure search with the learned potential PET-MAD and D3 (118 atoms): 97 s on 16 vCPUs (Intel Xeon).", "r²SCAN+rVV10 potentials and edges of a bulk crystal in our DFT code, 2 runs (2 atoms): 4 to 6 s each on 16 vCPUs (AMD EPYC, Intel Xeon).", "HSE06 band edges of a bulk crystal in our DFT code, 2 runs (2 atoms): 4 to 6 s each on 16 vCPUs (AMD EPYC, Intel Xeon).", "r²SCAN+rVV10 relaxation of a slab in our DFT code, 3 runs (48 to 118 atoms): 25 to 136 s each on 16 vCPUs (AMD EPYC).", "r²SCAN+rVV10 single point of a slab in our DFT code, 3 runs (48 to 118 atoms): 36 to 258 s each on 16 vCPUs (AMD EPYC, Intel Xeon)."]}